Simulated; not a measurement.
{"series": "The size of Re on a site of Si in crystals with a gap, at the charge +1", "what_changes": "the host", "about": "These values are gathered from the members' own records, and the series may have further members that aren't given here. A pair of members is compared in the methods that have both. The methods disagree on it if two put it in opposite orders, each by more than any stated margin, and it's otherwise too close to tell if one is within that margin. Signs are counted likewise. A percentage is null where the mean size is within the margin. Agreement between methods doesn't show that they're right.", "quantities": [{"quantity": "the relaxation volume with the Fermi level tied to the conduction band's edge, in Å³", "methods_and_checks": ["Plane-wave PAW DFT, from supercells' stresses, with each method on its own lattice. Against measurements, and as a share of their mean size, HSE06 missed the volumes of 12 dopants in Si, Ge, GaAs and diamond by 20% on average, the pressure shifts of 16 levels in Si, Ge, GaAs and InP by 19%, and the traceless dipoles of 6 defects in Si and diamond by 26%, with every clear sign right. Most of those levels' shifts are largely the band's own. No other host was checked, and so no oxide or nitride."], "members": [{"member": "4H-SiC", "HSE06": 6.3, "DD-r²SCAN": 6.5, "r²SCAN": 6.6}, {"member": "SiGe ordered as zinc blende", "HSE06": 2.0, "DD-r²SCAN": 2.3, "r²SCAN": 2.1}, {"member": "silicon", "HSE06": 0.6, "DD-r²SCAN": 0.7, "r²SCAN": 0.4}, {"member": "α-quartz", "note": "This volume may depend on the supercell."}, {"member": "β-Si3N4", "HSE06": 9.2, "DD-r²SCAN": 9.4, "r²SCAN": 9.7}]}]}